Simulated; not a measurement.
{"formula": "Hf2MoO4(PO4)2", "space_group": "Pbcn", "property": "effective masses", "method": {"name": "r²SCAN without spin–orbit coupling or phonons, as the bare bands' conductivity masses, averaged over each edge's carriers at 300 K", "program": "The DFT code and BoltzTraP2 26.3.1"}, "notes": ["A carrier's mass is the harmonic mean over directions.", "The distance to the next band is the least at one k-point, among the states within 0.1 eV of the edge.", "A density-of-states mass gives the effective density of states at 300 K, and can lie under the conductivity mass where a band isn't parabolic.", "Values are capped at 50 mₑ. A heavier mass is only rough, and the interpolation's noise can make it far too light.", "Coordinates of k are in the reciprocal axes of the conventional cell.", "The remaining notes are on the crystal's structure and ground state.", "In a wide-gap oxide of Ti, V, Nb, Ta, Mo or W, the gap in r²SCAN is typically 0 to 15% below the measured edge of absorption, by our tests."], "caution": "Some of these results are doubtful; see the notes after them.", "values": {"electron_mass_mₑ": 3.7, "electron_masses_by_direction_mₑ": {"along c": 1.3, "along b": "over 50", "along a": "over 50"}, "electron_density_of_states_mass_mₑ": 7.9, "effective_density_of_conduction_states_at_300_K_per_cm3": 5.6e+20, "conduction_bottom_at": "near k = (0.02, 0.3, 0)", "distance_to_the_next_conduction_band_eV": 0.0, "hole_mass_mₑ": 13, "hole_masses_by_direction_mₑ": {"along b": 10, "along a": 10, "along c": 25}, "hole_density_of_states_mass_mₑ": 9.5, "effective_density_of_valence_states_at_300_K_per_cm3": 7.4e+20, "valence_top_at": "Γ", "distance_to_the_next_valence_band_eV": 0.0}, "structure": {"cell": {"a": 12.316, "b": 9.174, "c": 9.339}, "sites": [["Hf", "8d", 0.13, 0.2263, 0.0479], ["Mo", "4c", 0, 0.5382, 0.25], ["P", "8d", 0.1439, 0.1163, 0.3945], ["O", "8d", 0.028, 0.1701, 0.4167], ["O", "8d", 0.0698, 0.3502, 0.8728], ["O", "8d", 0.0939, 0.4261, 0.1603], ["O", "8d", 0.1517, 0.0467, 0.9279], ["O", "8d", 0.1772, 0.1412, 0.2379], ["O", "8d", 0.2201, 0.1996, 0.4945]], "relaxed_in": "r²SCAN", "starting_structure": "a guess, made by putting other elements into another crystal's structure, and relaxing or resizing it with learned potentials"}, "ground_state": {"method": "r²SCAN", "program": "dft", "energy_above_hull_meV_per_atom": 0, "magnetic_order": "none"}, "notes_on_the_results": {"notes": ["The conduction band comes within 0.02 eV of its bottom at Γ too.", "Electrons, whose edge lies at a point near k = (0.02, 0.3, 0): 1.29 mₑ along c, 58 along b and 72 along a, with a harmonic mean of 3.73. Their band comes within 0.02 eV of that edge at Γ, where the gap counts as direct. Their density-of-states mass, with all bands and valleys, is 7.92 mₑ. At the edge's own wavevector, the next band lies 0.02 eV higher. Among the states within 0.1 eV of the edge, that vertical distance falls to zero."], "on_the_method": {"known_error": "We have no test on bands as narrow as its electrons' and holes', whose masses depend strongly on the functional, and whose real carriers often hop as small polarons."}}, "run_times": {"this_property": ["r²SCAN single point with band energies, 6 runs (68 atoms, 8 k-points): from 18 s (bands at 1 k-point) to 8.3 min (bands at 320 k-points) on 16 vCPUs, summing to 24 min.", "BoltzTraP2, band interpolation and Boltzmann transport (68 atoms, 24 bands, 363 irreducible k-points): 6 s on 4 vCPUs (AMD EPYC).", "Together these used 6.3 vCPU-hours."]}}